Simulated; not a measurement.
{"material": "Pnma LaGaO₃(100) on I4mm BaSrTi₂O₆(100) [perovskite (110)]", "family": "junctions of semiconductors and insulators", "design": {"substrate": "BaSrTi2O6", "film": "LaGaO3", "fit": 1}, "method": "One abrupt interface between two stoichiometric slabs in vacuum, at 0 K, with the film strained to the substrate. Indices are on the axes of each space group's standard setting. Each crystal was relaxed beforehand in r²SCAN+rVV10 in VASP. The learned potential PET-MAD ranked its faces and endings, and with D3 chose the arrangement, and but for magnetic metals and some other magnets set the film's thinning and inner displacements and each slab's far face, which DFT holds as they are. r²SCAN+rVV10 in our DFT code (PAW, 480 eV, dipole correction) relaxed up to 6 Å on each side of the interface, and the same atoms of each slab alone, for up to three pairs of endings. The values are those of the pair with the highest work of separation less the cost of its two cuts, which is the potential's less what the bare slabs gain in DFT. Band edges are those of the unstrained bulk crystals in HSE06, plus any spin–orbit shift from r²SCAN in VASP, lined up by the atoms' potentials in each slab's middle, and followed to the interface along any field there.", "check_against_measurements": {"summary": "The valence offsets were compared with published measurements on 103 pairs, whatever face was measured, and the conduction offsets on 40, many of them derived from measured gaps. They were 0.91 and 0.93 eV off (root mean square). Half of the valence offsets were within 0.38 eV, but 19 missed by over 1 eV, and the worst by 3.9 eV. Sorted afterwards, those with a face that is said to be made neutral by a partly filled plane, or with a warning of a field, did no better than predicting no change, and those with a gap of over 6 eV were about 1.2 eV off. The work and the dipole are unchecked. About a fifth of the library was added after this comparison: most of its magnets, ordered alloys and semimetals, every crystal of over 24 atoms, and those with Pr, Nd or a noble gas.", "properties": {"valence offset": {"bar": "missed, with a mean error in a change of 0.92 eV, against a bar of 0.35 and 1.76 for predicting no change", "least_change_taken_as_resolved": "0.95 eV"}, "conduction offset": {"bar": "missed, with a mean error in a change of 0.70 eV, against a bar of 0.35 and 1.42 for predicting no change", "least_change_taken_as_resolved": "0.95 eV"}}}, "known_limit": "Our DFT code often warns that a k-mesh, which is shifted off Γ, lacks the crystal's symmetry. For 107 bulk crystals with that warning, the HSE06 gaps were within 0.1 eV of VASP's. Its effect on the slabs is untested.", "warnings": ["BaSrTi₂O₆ is a small ordered cell, which stands for a crystal whose mixed atoms are usually disordered. Its gap and band edges may differ from a random one's by a few tenths of an eV.", "Nothing tests how far the two crystals would react in time, or whether this interface could be grown. Other faces, endings or oxygen contents can give very different values."], "caution": "Some of these results are doubtful; see the notes after them.", "substrate": {"formula": "BaSrTi2O6", "space_group": "I4mm", "lattice_lengths_A": [5.577, 5.577, 7.928], "face": "(100)", "cells_in_the_ending": 1, "outer_planes_before_relaxing": "O₂, BaSrTi₂O₂ at 1.4 Å, O₄ at 2.8 Å (the cut goes through a plane of O₄, and leaves it partly filled, with O₂)", "on_the_relaxed_bare_face": "each element's outermost atom lies at a depth of 0.0 Å for O, 0.9 Å for Ba, 1.1 Å for Sr and 1.2 Å for Ti", "hse06_gap_eV": 3.31, "r2scan_rvv10_gap_without_spin_orbit_coupling_eV": 2.23, "spin_orbit_coupling_included": true, "bare_ionisation_energy_eV": 7.02, "bare_electron_affinity_eV": 3.72}, "film": {"formula": "LaGaO3", "space_group": "Pnma", "lattice_lengths_A": [5.491, 7.771, 5.51], "face": "(100)", "cells_in_the_ending": 1, "outer_planes_before_relaxing": "O₂, La₂Ga₂O₂ at 1.5 Å, O₄ at 2.9 Å (the cut goes through a plane of O₄, and leaves it partly filled, with O₂)", "on_the_relaxed_bare_face": "each element's outermost atom lies at a depth of 0.0 Å for O, 1.0 Å for La and 1.0 Å for Ga", "note": "The lattice lengths are the unstrained crystal's, and the bare levels the strained film's.", "hse06_gap_eV": 5.5, "r2scan_rvv10_gap_without_spin_orbit_coupling_eV": 4.46, "spin_orbit_coupling_included": true, "bare_ionisation_energy_eV": 7.56, "bare_electron_affinity_eV": 2.05}, "fit": "1 cell of LaGaO₃(100) on 1 of BaSrTi₂O₆(100), with [001] along [010], in 44.2 Å² and 140 atoms; the film is strained by +2.0% and +1.2% in the plane and −1.1% along its normal", "values": {"valence_offset_eV": -0.17, "conduction_offset_eV": 2.02, "work_of_separation_J_per_m2": 3.03, "shortest_distance_across_A": 1.92, "interface_dipole_eV": 0.36, "alignment": "straddling (type I), with the lower conduction edge in BaSrTi₂O₆ and the higher valence edge in BaSrTi₂O₆"}, "standard_errors": {"work_of_separation_J_per_m2": 0.02, "valence_offset_eV": 0.05, "conduction_offset_eV": 0.05, "interface_dipole_eV": 0.1}, "definitions": {"valence_offset_eV": "The film's valence edge less the substrate's.", "conduction_offset_eV": "The film's conduction edge less the substrate's.", "work_of_separation_J_per_m2": "The energy to part the interface into two relaxed slabs, with the film still strained.", "shortest_distance_across_A": "The shortest distance between an atom of the substrate and one of the film.", "interface_dipole_eV": "How far joining raises the film's levels against the substrate's, from where a common vacuum level puts them.", "standard_errors": "Rough allowances for tied endings, a field in a slab, charge in r²SCAN's bands or a semimetal's gap on the k-mesh. They aren't statistical, and leave out the method's own error."}, "search": ["the learned potential PET-MAD, with D3's dispersion, relaxed 48 placings of 2 pairs of endings, and has a work of separation of 3.07 J/m² for this one", "BaSrTi₂O₆ ends, before relaxing and in one cell of its face, in O₂, BaSrTi₂O₂ at 1.4 Å, O₄ at 2.8 Å (the cut goes through a plane of O₄, and leaves it partly filled, with O₂)", "LaGaO₃ ends, before relaxing and in one cell of its face, in O₂, La₂Ga₂O₂ at 1.5 Å, O₄ at 2.9 Å (the cut goes through a plane of O₄, and leaves it partly filled, with O₂)", "BaSrTi₂O₆'s indices are on its ordered cell's axes, and its (100) is the (110) face of its parent perovskite"], "other_endings": ["in the same DFT with LaGaO₃ ending in O₂, La₂Ga₂O₂ at 1.2 Å, O₄ at 2.6 Å (the cut goes through a plane of O₄, and leaves it partly filled, with O₂), which ranks 0.01 J/m² behind: valence offset −0.28 eV, conduction offset +1.92 eV, dipole +0.16 eV and work of separation 2.99 J/m², with a bare ionisation energy of 7.46 eV for LaGaO₃ and O–Ti nearest across (its joined cell's furthest atom, of O, moved 2.73 Å; less sure, for a rearranged joined cell)", "another pair of endings ties with the first, in this ranking or in the potential's alone, so its values could have come first"], "bonding": "shortest distance across 1.92 Å (O–Ti, the film's atom first); contacts within 1.17 times their covalent radii and 0.7 Å of both atoms' shortest: O–Ti 4.5 per nm² at 1.92–1.96 Å, Ga–O 4.5 per nm² at 1.98–1.99 Å, La–O 9.0 per nm² at 2.58–2.79 Å, O–Ba 2.3 per nm² at 2.81 Å, O–Sr 2.3 per nm² at 2.84 Å", "structure": {"cell_A": [[5.577, 0.0, 0.0], [0.0, 7.928, 0.0], [0.0, 0.0, 51.2]], "symbols": "O O Ba Sr Ti Ti O O O O O O Ba Sr Ti Ti O O O O O O Ba Sr Ti Ti O O O O O O Ba Sr Ti Ti O O O O O O Ba Sr Ti Ti O O O O O O Ba Sr Ti Ti O O O O O O Ba Sr Ti Ti O O O O O O La O Ga Ga O La O O O O La O Ga Ga O La O O O O La O Ga Ga O La O O O O La O Ga Ga O La O O O O La O Ga Ga O La O O O O La O Ga Ga O La O O O O La O Ga Ga O La O O", "substrate_atoms": 70, "positions_from_the_learned_potential_A": [[1.21, 2.05, 6.66], [4.34, 5.78, 6.66], [5.57, 7.88, 7.58], [5.55, 3.92, 7.83], [3.04, 5.9, 7.82], [2.51, 1.96, 7.82], [2.77, 7.87, 7.7], [2.8, 3.89, 7.82], [4.06, 5.95, 9.31], [1.21, 5.86, 9.01], [1.5, 1.87, 9.31], [4.34, 1.91, 9.03], [2.77, 3.93, 10.58], [2.8, 7.92, 10.57], [5.52, 1.98, 10.54], [0.05, 5.98, 10.54], [5.57, 3.87, 10.54], [0.02, 7.84, 10.55], [1.4, 1.91, 11.94], [4.18, 1.91, 11.94], [4.19, 5.87, 11.95], [1.39, 5.87, 11.95], [0.0, 7.89, 13.34], [0.0, 3.95, 13.34], [2.79, 5.95, 13.34], [2.79, 1.98, 13.34], [2.79, 7.84, 13.34], [2.79, 3.88, 13.34], [4.19, 5.87, 14.73], [1.39, 5.87, 14.73], [1.4, 1.91, 14.74], [4.18, 1.91, 14.74], [2.79, 3.93, 16.13], [2.79, 7.92, 16.13], [0.0, 1.98, 16.13], [0.0, 5.95, 16.13], [0.0, 3.88, 16.13], [0.0, 7.84, 16.13], [1.4, 1.91, 17.52], [4.18, 1.91, 17.52], [4.19, 5.87, 17.53], [1.39, 5.87, 17.53], [0.0, 7.89, 18.92], [0.0, 3.95, 18.92], [2.79, 5.95, 18.92], [2.79, 1.98, 18.92], [2.79, 7.84, 18.92], [2.79, 3.88, 18.92], [4.19, 5.88, 20.32], [1.39, 5.86, 20.3], [1.4, 1.92, 20.31], [4.18, 1.9, 20.33], [2.79, 3.93, 21.7], [2.78, 7.92, 21.7], [5.57, 1.99, 21.7], [5.58, 5.96, 21.7], [5.57, 3.87, 21.71], [0.04, 7.84, 21.71], [1.43, 1.93, 23.07], [4.21, 1.87, 23.11], [4.2, 5.91, 23.12], [1.41, 5.85, 23.08], [5.56, 7.89, 24.51], [5.57, 3.94, 24.47], [2.77, 5.93, 24.49], [2.77, 1.96, 24.49], [2.7, 7.85, 24.53], [2.96, 3.89, 24.54], [1.38, 5.68, 25.8], [4.05, 1.78, 25.97], [3.5, 1.96, 44.54], [1.7, 5.85, 44.5], [2.63, 0.03, 43.55], [5.39, 3.84, 43.55], [5.15, 1.97, 43.62], [0.18, 5.76, 43.5], [0.31, 0.26, 43.61], [2.75, 3.97, 43.44], [4.11, 6.15, 42.69], [4.33, 1.74, 41.96], [1.21, 5.68, 41.87], [1.54, 2.26, 42.1], [5.57, 7.89, 40.92], [3.24, 4.0, 40.81], [2.85, 1.97, 40.76], [2.78, 5.89, 40.73], [2.5, 7.85, 40.84], [0.08, 3.8, 40.73], [4.37, 6.22, 39.63], [4.31, 1.62, 39.46], [1.58, 5.61, 39.25], [1.58, 2.2, 39.25], [2.83, 7.87, 38.16], [5.22, 3.91, 38.1], [0.02, 1.92, 38.06], [0.02, 5.89, 38.06], [0.4, 7.87, 38.01], [2.79, 3.91, 37.95], [4.04, 6.16, 36.86], [4.04, 1.65, 36.86], [1.25, 5.61, 36.54], [1.25, 2.2, 36.54], [5.58, 7.87, 35.45], [3.19, 3.9, 35.39], [2.81, 1.92, 35.34], [2.81, 5.89, 35.34], [2.43, 7.87, 35.3], [0.04, 3.91, 35.23], [4.37, 6.16, 34.15], [4.37, 1.65, 34.14], [1.58, 5.61, 33.82], [1.58, 2.2, 33.82], [2.83, 7.87, 32.73], [5.22, 3.91, 32.67], [0.02, 1.92, 32.63], [0.02, 5.89, 32.63], [0.4, 7.87, 32.58], [2.79, 3.91, 32.52], [4.06, 6.18, 31.42], [4.06, 1.63, 31.42], [1.28, 5.59, 31.15], [1.27, 2.22, 31.15], [5.56, 7.87, 29.99], [3.19, 3.91, 29.97], [2.8, 1.92, 29.93], [2.8, 5.89, 29.93], [2.43, 7.87, 29.89], [0.05, 3.9, 29.83], [4.29, 6.17, 28.68], [4.3, 1.64, 28.69], [1.53, 5.6, 28.47], [1.54, 2.2, 28.46], [2.81, 7.88, 27.3], [5.26, 3.9, 27.29], [0.02, 1.92, 27.22], [0.02, 5.89, 27.22], [0.37, 7.87, 27.3], [2.81, 3.91, 27.17], [4.07, 6.01, 25.96], [1.36, 2.11, 25.79]], "relaxed_positions_A": [[1.21, 2.05, 6.66], [4.34, 5.78, 6.66], [5.57, 7.88, 7.58], [5.55, 3.92, 7.83], [3.04, 5.9, 7.82], [2.51, 1.96, 7.82], [2.77, 7.87, 7.7], [2.8, 3.89, 7.82], [4.06, 5.95, 9.31], [1.21, 5.86, 9.01], [1.5, 1.87, 9.31], [4.34, 1.91, 9.03], [2.77, 3.93, 10.58], [2.8, 7.92, 10.57], [5.52, 1.98, 10.54], [0.05, 5.98, 10.54], [5.57, 3.87, 10.54], [0.02, 7.84, 10.55], [1.4, 1.91, 11.94], [4.18, 1.91, 11.94], [4.19, 5.87, 11.95], [1.39, 5.87, 11.95], [0.0, 7.89, 13.34], [0.0, 3.95, 13.34], [2.79, 5.95, 13.34], [2.79, 1.98, 13.34], [2.79, 7.84, 13.34], [2.79, 3.88, 13.34], [4.19, 5.87, 14.73], [1.39, 5.87, 14.73], [1.4, 1.91, 14.74], [4.18, 1.91, 14.74], [2.79, 3.93, 16.13], [2.79, 7.92, 16.13], [0.0, 1.98, 16.13], [0.0, 5.95, 16.13], [0.0, 3.88, 16.13], [0.0, 7.84, 16.13], [1.4, 1.91, 17.52], [4.18, 1.91, 17.52], [4.19, 5.87, 17.53], [1.39, 5.87, 17.53], [0.0, 7.89, 18.92], [0.0, 3.95, 18.92], [2.79, 5.95, 18.92], [2.79, 1.98, 18.92], [2.79, 7.84, 18.92], [2.79, 3.88, 18.92], [4.19, 5.88, 20.31], [1.39, 5.86, 20.3], [1.4, 1.92, 20.3], [4.18, 1.9, 20.32], [2.79, 3.93, 21.7], [2.78, 7.92, 21.7], [5.58, 1.99, 21.7], [5.58, 5.96, 21.71], [5.56, 3.87, 21.71], [0.04, 7.84, 21.71], [1.43, 1.93, 23.07], [4.2, 1.87, 23.11], [4.2, 5.91, 23.11], [1.41, 5.85, 23.08], [5.56, 7.89, 24.51], [5.57, 3.94, 24.47], [2.77, 5.93, 24.49], [2.77, 1.97, 24.49], [2.7, 7.85, 24.53], [2.96, 3.89, 24.54], [1.38, 5.68, 25.79], [4.05, 1.78, 25.97], [3.5, 1.96, 44.55], [1.7, 5.85, 44.51], [2.63, 0.03, 43.55], [5.39, 3.84, 43.55], [5.15, 1.97, 43.63], [0.18, 5.76, 43.5], [0.31, 0.26, 43.61], [2.75, 3.97, 43.45], [4.11, 6.15, 42.7], [4.33, 1.74, 41.96], [1.21, 5.68, 41.87], [1.54, 2.26, 42.1], [5.57, 7.89, 40.92], [3.24, 4.0, 40.82], [2.85, 1.97, 40.76], [2.78, 5.89, 40.73], [2.5, 7.85, 40.84], [0.08, 3.8, 40.73], [4.37, 6.22, 39.63], [4.31, 1.62, 39.47], [1.58, 5.61, 39.26], [1.58, 2.2, 39.26], [2.83, 7.87, 38.17], [5.22, 3.91, 38.11], [0.02, 1.92, 38.06], [0.02, 5.89, 38.06], [0.4, 7.87, 38.01], [2.79, 3.91, 37.95], [4.04, 6.16, 36.87], [4.04, 1.65, 36.86], [1.25, 5.61, 36.54], [1.25, 2.2, 36.54], [5.58, 7.87, 35.45], [3.19, 3.9, 35.39], [2.81, 1.92, 35.35], [2.81, 5.89, 35.35], [2.43, 7.87, 35.3], [0.04, 3.91, 35.24], [4.37, 6.16, 34.15], [4.37, 1.65, 34.15], [1.58, 5.61, 33.83], [1.58, 2.2, 33.83], [2.83, 7.87, 32.74], [5.22, 3.91, 32.68], [0.02, 1.92, 32.63], [0.02, 5.89, 32.63], [0.4, 7.87, 32.59], [2.79, 3.91, 32.52], [4.07, 6.18, 31.41], [4.06, 1.63, 31.41], [1.27, 5.59, 31.15], [1.27, 2.22, 31.14], [5.56, 7.87, 30.0], [3.19, 3.91, 29.96], [2.8, 1.92, 29.93], [2.8, 5.89, 29.93], [2.42, 7.87, 29.88], [0.05, 3.9, 29.83], [4.29, 6.17, 28.67], [4.3, 1.64, 28.68], [1.53, 5.6, 28.46], [1.54, 2.21, 28.45], [2.81, 7.88, 27.31], [5.26, 3.9, 27.29], [0.02, 1.92, 27.22], [0.02, 5.89, 27.22], [0.37, 7.87, 27.29], [2.81, 3.92, 27.18], [4.07, 6.01, 25.96], [1.36, 2.12, 25.78]], "largest_force_eV_per_A": 0.034}, "notes_on_the_results": {"warnings": ["BaSrTi₂O₆'s bare levels, and so the dipole, are those of its partly filled plane, and may be far from a real surface's. So may the line-up, where the crystals hardly bond.", "LaGaO₃'s bare levels, and so the dipole, are those of its partly filled plane, and may be far from a real surface's. So may the line-up, where the crystals hardly bond."]}, "run_times": ["structure search with the learned potential PET-MAD and D3 (140 atoms): 420 s on 16 vCPUs (AMD EPYC).", "r²SCAN+rVV10 potentials and edges of a bulk crystal in our DFT code, 2 runs (10 to 20 atoms): 6 to 10 s each on 16 vCPUs (AMD EPYC).", "HSE06 band edges of a bulk crystal in our DFT code (10 atoms): 11 s on 16 vCPUs (AMD EPYC).", "HSE06 band edges of a bulk crystal in our DFT code (20 atoms): 12 s on 60 vCPUs (AMD EPYC).", "r²SCAN+rVV10 relaxation of a slab in our DFT code, 5 runs (70 to 140 atoms): 56 to 491 s each on 16 vCPUs (Intel Xeon).", "r²SCAN+rVV10 single point of a slab in our DFT code, 5 runs (70 to 140 atoms): 50 to 290 s each on 16 vCPUs (Intel Xeon)."]}